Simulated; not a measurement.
{"property": "wetting of a surface by a metal: the energies of its first pseudomorphic layers", "metal": "Cu", "substrate": "Au(111)", "series": ["Whole layers on Au(111), by the metal", "Whole layers of Cu, by the substrate"], "slab": "The slab was cut from the bulk crystal, and its lowest 2 atoms are held. Its cell has 8 atoms.", "method": "Plane-wave PAW DFT, with a dipole correction, a 17×17 k-mesh and 0.15 eV of Gaussian smearing, from which the energies are extrapolated to none. r²SCAN+rVV10 (cutoff 450 eV) chose the structures. PBEsol (420 eV), rev-vdW-DF2 (420 eV) and RPBE (420 eV) relaxed those again wherever they give a value, with no wider search. Each of these has its own lattice constant. In the DFT code each final energy had a search for lower electronic states with collinear spins, which doesn't try every magnetic order. There is no spin–orbit, zero-point or thermal term, and no vibrations were calculated. The free atom is in each method's lowest state, which needn't be the real atom's.", "search": "Each layer has one atom in the face's smallest cell. It was relaxed from each deep hollow of the best stack so far. Each method then relaxed the best again from a shifted start with no symmetry, while the other places may be saddles. The buried layer began as the first, with its atom and the substrate's top one swapped. The face's smallest cell allows nothing with a longer period, such as a slightly denser or looser layer, a dislocation, a ripple, or an alloy or antiferromagnetic order within a layer, any of which could lie lower. The clean face is unreconstructed too, which favours wetting where the real one reconstructs.", "definitions": "A layer's energy is the best stack's with it less the best without it, for each atom, over the unstrained bulk metal. If the first is negative, a whole layer is lower than large islands on this bare surface, so the metal wets it in equilibrium. If it's positive, this pseudomorphic layer alone doesn't wet.", "known_errors": "This method missed our own mark against measurements. In r²SCAN+rVV10 the first layer's sign gave the observed growth in 29 of 35 pairs, and wrongly said 'wets' in 1 and 'does not wet' in 5, while guessing that metals alone are wetted gets 29. Most of the latter misses are cobalt's. Real growth needn't be in equilibrium, and no nitride or carbide was among those pairs. On twelve of their own faces, metals' layers, which should be zero, were within 0.04 eV of it (about 1% of their cohesive energies). The smallest cell can hold a layer that isn't stable. Growing a stack layer by layer can miss a lower one. ", "layers'_energies_over_the_bulk_metal_eV": {"layer 1": {"r²SCAN+rVV10": 0.49, "PBEsol": 0.48, "rev-vdW-DF2": 0.41, "RPBE": 0.42}, "layer 2": {"r²SCAN+rVV10": 0.17, "PBEsol": 0.17, "rev-vdW-DF2": 0.14, "RPBE": 0.13}, "layer 3": {"r²SCAN+rVV10": 0.25, "PBEsol": 0.24, "rev-vdW-DF2": 0.21, "RPBE": 0.19}}, "agreement_on_the_sign": {"layer 1": "all 4 methods agree", "layer 2": "all 4 methods agree", "layer 3": "all 4 methods agree"}, "first_layer's_change_of_the_surface_energy_J_per_m2": {"r²SCAN+rVV10": 1.08, "PBEsol": 1.07, "rev-vdW-DF2": 0.89, "RPBE": 0.88}, "first_layer's_binding_against_free_atoms_eV": {"r²SCAN+rVV10": 3.65, "PBEsol": 3.59, "rev-vdW-DF2": 3.19, "RPBE": 2.62}, "first_layer_buried_under_the_substrate's_top_layer_over_lying_on_it_eV": {"r²SCAN+rVV10": -0.53, "PBEsol": -0.51, "rev-vdW-DF2": -0.46, "RPBE": -0.49}, "free_atom's_unpaired_electrons": {"r²SCAN+rVV10": 1.0, "PBEsol": 1.0, "rev-vdW-DF2": 1.0, "RPBE": 1.0}, "bulk_metal_cohesive_energy_eV": {"r²SCAN+rVV10": 4.14, "PBEsol": 4.08, "rev-vdW-DF2": 3.6, "RPBE": 3.04}, "in_r²SCAN+rVV10": {"surface_cell_ang": [[2.9, 0.0], [1.45, 2.511]], "bulk_metal": "fcc, with a = 3.561 Å", "principal_strains_of_the_layers_percent": {"against its own fcc (111)": [15.2, 15.2]}, "clean_slab": {"work_function_eV": 5.26}, "with 1 layer": {"neighbours_beneath_from_the_first_layer_up": ["3 Au at 2.62 Å, and straight above Au at a depth of 6.76 Å"], "top_layer's_other_places_over_this_one_eV": {"3 Au at 2.62 Å, and straight above Au at a depth of 4.43 Å": 0.02}, "bader_charges_from_the_first_layer_up_e": [0.14], "Hirshfeld_moments_from_the_first_layer_up_muB": [0.0], "top_layer's_d_band_centre_within_-10_to_8_eV_of_the_Fermi_level_eV": -2.15, "work_function_eV": 4.54, "atoms_ang": ["Au 1.450 0.837 2.000", "Au 2.900 1.674 4.368", "Au 0.000 0.000 6.729", "Au 1.450 0.837 9.097", "Au 2.900 1.675 11.467", "Au 0.000 0.000 13.838", "Au 1.450 0.837 16.204", "Au 2.900 1.675 18.591", "Cu 4.349 2.512 20.601"]}, "with 2 layers": {"neighbours_beneath_from_the_first_layer_up": ["3 Au at 2.64 Å, and straight above Au at a depth of 6.81 Å", "3 Cu at 2.42 Å, and straight above Au at a depth of 6.19 Å"], "top_layer's_other_places_over_this_one_eV": {"3 Cu at 2.43 Å, and straight above Au at a depth of 3.81 Å": 0.03}, "bader_charges_from_the_first_layer_up_e": [0.19, -0.03], "Hirshfeld_moments_from_the_first_layer_up_muB": [0.0, 0.0], "top_layer's_d_band_centre_within_-10_to_8_eV_of_the_Fermi_level_eV": -2.17, "work_function_eV": 4.38, "atoms_ang": ["Au 1.450 0.837 2.000", "Au 2.900 1.674 4.368", "Au -0.016 0.004 6.730", "Au 1.416 0.846 9.108", "Au 2.851 1.688 11.483", "Au -0.061 0.019 13.861", "Au 1.380 0.860 16.233", "Au 2.827 1.698 18.626", "Cu 4.276 2.536 20.673", "Cu 5.725 3.373 22.420"]}, "with 3 layers": {"neighbours_beneath_from_the_first_layer_up": ["3 Au at 2.64 Å, and straight above Au at a depth of 6.81 Å", "3 Cu at 2.47 Å, and straight above Au at a depth of 6.25 Å", "3 Cu at 2.43 Å, and straight above Au at a depth of 5.62 Å"], "top_layer's_other_places_over_this_one_eV": {"3 Cu at 2.43 Å, and straight above Cu at a depth of 3.58 Å": 0.02}, "bader_charges_from_the_first_layer_up_e": [0.17, 0.02, -0.03], "Hirshfeld_moments_from_the_first_layer_up_muB": [0.0, 0.0, 0.0], "top_layer's_d_band_centre_within_-10_to_8_eV_of_the_Fermi_level_eV": -2.13, "work_function_eV": 4.45, "atoms_ang": ["Au 1.450 0.837 2.000", "Au 2.900 1.674 4.368", "Au 0.008 -0.010 6.730", "Au 1.468 0.817 9.100", "Au 2.925 1.646 11.471", "Au 0.031 -0.033 13.843", "Au 1.483 0.802 16.215", "Au 2.932 1.639 18.612", "Cu 4.380 2.478 20.656", "Cu 5.829 3.315 22.467", "Cu 7.278 4.153 24.231"]}, "with the buried layer": {"top_atoms_ang": ["Au 0.000 -0.003 13.849", "Au 1.450 0.834 16.235", "Cu 2.900 1.671 18.261", "Au 4.349 2.508 20.284"]}}, "run_times": ["r²SCAN+rVV10 relaxation of a bulk metal in the DFT code, 2 runs (1 atoms): 8 s each on 8 vCPUs (AMD EPYC).", "r²SCAN+rVV10 relaxation of a clean slab (8 atoms): 70 s on 16 vCPUs (AMD EPYC).", "r²SCAN+rVV10 relaxation of whole layers, with the search for lower states, in the DFT code, 8 runs (9 to 11 atoms): 104 to 222 s each on 8 vCPUs (AMD EPYC).", "r²SCAN+rVV10 relaxation of whole layers from a shifted start, with no symmetry, in the DFT code, 4 runs (9 to 11 atoms): 45 to 97 s each on 8 vCPUs (AMD EPYC).", "PBEsol relaxation of a bulk metal in the DFT code, 2 runs (1 atoms): 7 s each on 8 vCPUs (AMD EPYC).", "PBEsol relaxation of a clean slab (8 atoms): 6 s on 16 vCPUs (AMD EPYC).", "PBEsol relaxation of whole layers, with the search for lower states, in the DFT code, 4 runs (9 to 11 atoms): 74 to 130 s each on 8 vCPUs (AMD EPYC).", "PBEsol relaxation of whole layers from a shifted start, with no symmetry, in the DFT code, 4 runs (9 to 11 atoms): 29 to 75 s each on 8 vCPUs (AMD EPYC).", "rev-vdW-DF2 relaxation of a bulk metal in the DFT code, 2 runs (1 atoms): 7 to 8 s each on 8 vCPUs (AMD EPYC).", "rev-vdW-DF2 relaxation of a clean slab (8 atoms): 6 s on 16 vCPUs (AMD EPYC).", "rev-vdW-DF2 relaxation of whole layers, with the search for lower states, in the DFT code, 4 runs (9 to 11 atoms): 82 to 174 s each on 8 vCPUs (AMD EPYC).", "rev-vdW-DF2 relaxation of whole layers from a shifted start, with no symmetry, in the DFT code, 4 runs (9 to 11 atoms): 38 to 75 s each on 8 vCPUs (AMD EPYC).", "RPBE relaxation of a bulk metal in the DFT code, 2 runs (1 atoms): 6 to 7 s each on 8 vCPUs (AMD EPYC).", "RPBE relaxation of a clean slab (8 atoms): 7 s on 16 vCPUs (AMD EPYC).", "RPBE relaxation of whole layers, with the search for lower states, in the DFT code, 4 runs (9 to 11 atoms): 44 to 143 s each on 8 vCPUs (AMD EPYC).", "RPBE relaxation of whole layers from a shifted start, with no symmetry, in the DFT code, 4 runs (9 to 11 atoms): 48 to 101 s each on 8 vCPUs (AMD EPYC).", "r²SCAN+rVV10 single point of a clean slab, with the search for lower states, in the DFT code (8 atoms): 63 s on 16 vCPUs (AMD EPYC).", "r²SCAN+rVV10 states of a free atom in the DFT code (1 atoms): 31 s on 8 vCPUs (AMD EPYC).", "PBEsol single point of a clean slab, with the search for lower states, in the DFT code (8 atoms): 35 s on 16 vCPUs (AMD EPYC).", "PBEsol states of a free atom in the DFT code (1 atoms): 11 s on 8 vCPUs (AMD EPYC).", "rev-vdW-DF2 single point of a clean slab, with the search for lower states, in the DFT code (8 atoms): 36 s on 16 vCPUs (AMD EPYC).", "rev-vdW-DF2 states of a free atom in the DFT code (1 atoms): 23 s on 8 vCPUs (AMD EPYC).", "RPBE single point of a clean slab, with the search for lower states, in the DFT code (8 atoms): 32 s on 16 vCPUs (AMD EPYC).", "RPBE states of a free atom in the DFT code (1 atoms): 11 s on 8 vCPUs (AMD EPYC)."]}